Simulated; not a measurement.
{"property": "segregation of a dopant, solute or vacancy to a planar fault", "host": "W", "host_structure": "bcc", "fault": "top of the slip by 1/2[1 -1 1] on (1 1 0)", "guest": "Mo on a site of W", "series": ["Guests on sites of W at the top of the slip by 1/2[1 -1 1] on (1 1 0) in bcc W"], "definition": "A segregation energy is that of the cell with the guest at a site, less that with it at the reference, 10.2 Å from the fault's middle. A negative one means that the fault binds the guest. The crystal has slipped by 0.50 of the vector, where its energy is highest, so a negative one lowers the barrier to slip.", "method": "r²SCAN, with plane waves and PAW, in a fixed periodic cell of 120 sites, in which the faults lie 23 Å apart and the guest 9.0 Å from its images. The learned potential PET-MAD, which knows no charge, relaxed 15 starts, with the guest or its neighbours pushed off each site. r²SCAN relaxed every atom, from each ideal site, keeping each start's symmetry, with each atomic plane's centre held sideways. The plane waves faded out smoothly about a cutoff of 450 eV, with Gaussian smearing of 0.2 eV, and energies are taken to zero width. It was relaxed on 4×3×1 k-points, and its energy is on 7×6×2 (generalised). The DFT code's search for lower electronic states ran on each final structure, on the coarser mesh, and included magnetic ones. PBEsol and RPBE repeated the main sites as single points on r²SCAN's structures, at 330 and 330 eV. The structures were scaled by 0.995 for PBEsol and 1.009 for RPBE, which brings the pure host to that functional's own volume. There is no spin–orbit coupling, and no vibration or temperature. Neighbours are listed out to 3.35 Å, or to 1.22 times the nearest one's distance if that is more.", "known_errors": "These segregation energies haven't been checked against measurements. Wider or longer cells, or denser k-meshes, moved the energies of ten substitutional solutes in nonmagnetic elemental metals by 0.005 eV (5%) on average, and at most by 0.02. Larger cells weren't tried in compounds. A search with three times the starts and no symmetry changed one of 13 cases drawn at random, none of them an interstitial, by over 0.01 eV. That was Ni in TiN, by 0.06, which can leave its site in several directions. A metal's expansion is an estimate, corrected by the finer mesh's stress and a guessed stiffness, and can differ by 0.05 Å from its relaxed structure's.", "segregation_energy_on_the_site_nearest_the_fault's_middle_eV": {"r2SCAN": -0.048, "PBEsol": -0.036, "RPBE": -0.038}, "agreement": "The methods agree on the sign. They span 0.012, or 30% of their mean size.", "sites": [{"height_ang": -1.22, "segregation_energy_eV": {"r2SCAN": -0.048, "PBEsol": -0.036, "RPBE": -0.038}, "r2SCAN": {"without_the_guest": {"neighbours_ang": "6 W at 2.744, 2 W at 2.796, 4 W at 3.169", "bader_charge_e": 0.0}, "neighbours_ang": "5 W at 2.742, 1 W at 2.745, 2 W at 2.799, 4 W at 3.170", "move_off_the_site_ang": 0.0, "bader_charge_e": 0.14, "segregation_on_the_coarser_mesh_eV": -0.05}}, {"height_ang": -3.46, "segregation_energy_eV": {"r2SCAN": -0.036, "PBEsol": -0.032, "RPBE": -0.033}, "r2SCAN": {"without_the_guest": {"neighbours_ang": "2 W at 2.738, 6 W at 2.744, 2 W at 3.164, 4 W at 3.169", "bader_charge_e": 0.0}, "neighbours_ang": "2 W at 2.736, 6 W at 2.742, 2 W at 3.164, 4 W at 3.170", "move_off_the_site_ang": 0.0, "bader_charge_e": 0.16, "segregation_on_the_coarser_mesh_eV": -0.038}}, {"height_ang": -5.69, "segregation_energy_eV": {"r2SCAN": -0.001}, "r2SCAN": {"without_the_guest": {"neighbours_ang": "2 W at 2.738, 6 W at 2.744, 4 W at 3.166, 2 W at 3.169", "bader_charge_e": 0.0}, "neighbours_ang": "2 W at 2.736, 6 W at 2.742, 4 W at 3.167, 2 W at 3.170", "move_off_the_site_ang": 0.0, "bader_charge_e": 0.17, "segregation_on_the_coarser_mesh_eV": -0.003}}, {"height_ang": -7.93, "segregation_energy_eV": {"r2SCAN": 0.003}, "r2SCAN": {"without_the_guest": {"neighbours_ang": "8 W at 2.745, 6 W at 3.169", "bader_charge_e": 0.0}, "neighbours_ang": "8 W at 2.742, 6 W at 3.170", "move_off_the_site_ang": 0.0, "bader_charge_e": 0.17, "segregation_on_the_coarser_mesh_eV": 0.004}}, {"height_ang": -10.18, "role": "the reference", "stands_at_eV": 0.0, "r2SCAN": {"without_the_guest": {"neighbours_ang": "8 W at 2.744, 6 W at 3.169", "bader_charge_e": 0.0}, "neighbours_ang": "8 W at 2.742, 6 W at 3.169", "move_off_the_site_ang": 0.0, "bader_charge_e": 0.17}}], "change_in_the_fault's_energy_for_each_percent_of_those_sites_mJ_per_m2": {"about": "It's an estimate for dilute guests spread at random, with no segregation. One part sums the energies on the 6 atomic planes of W nearest the fault, and is uncertain by about 0.7, from the reference alone. The other is from the clean fault's energies in the DFT code under biaxial strains of ±2%, as each per cent changes the lattice by −0.005%, taken as alike along all axes.", "r2SCAN": -3.9, "its_parts": {"from_the_sites": -3.8, "from_the_lattice": -0.1}}, "relaxation_volume_at_the_reference_from_the_cell's_pressure_r2SCAN_ang3": -0.2, "clean_fault_r2SCAN": {"energy_mJ_per_m2": 1942, "expansion_along_the_normal_ang": 0.18, "volume_for_each_site_ang3": 16.04}, "perfect_crystal_r2SCAN": {"space_group": "Im-3m (229)", "unstrained_cell_to_which_the_indices_refer": {"a_ang": 3.169, "b_ang": 3.169, "c_ang": 3.169, "alpha": 90.0, "beta": 90.0, "gamma": 90.0}, "bulk_modulus_at_fixed_shape_and_sites_GPa": 319}, "structures_r2SCAN": {"about": "The atoms are those nearest the guest, in Å from it, with z along the fault's normal.", "cell_ang": [[7.318, -5.175, 0.0], [1.83, 10.35, 0.0], [0.457, -1.294, 22.59]], "at_a_height_of_-1.22_ang": ["Mo 0.000 0.000 0.000", "W -0.915 -1.292 -2.236", "W 0.914 1.292 -2.236", "W 2.743 0.000 0.004", "W 0.914 -2.587 0.001", "W -2.744 0.001 0.004", "W -0.914 2.588 0.001", "W -1.374 -0.001 2.439", "W 1.374 0.002 2.439", "W -1.830 1.295 -2.239", "W 1.830 -1.294 -2.240", "W -1.831 -2.589 0.001", "W 1.831 2.590 0.001", "W -0.459 -2.586 2.437", "W 0.458 2.587 2.437", "W 2.286 -2.584 2.436", "W -2.286 2.585 2.436", "W 0.000 0.000 -4.472", "W 3.658 1.294 -2.238", "W -3.658 -1.293 -2.238", "W 0.000 3.881 -2.239", "W 0.000 -3.880 -2.239", "W 3.659 -2.587 0.001", "W 3.202 2.588 2.437", "W -3.202 -2.588 2.437", "W 4.116 0.000 2.439", "W 0.458 -1.293 4.678", "W -0.458 1.294 4.678"], "at_the_reference": ["Mo 0.000 0.000 0.000", "W 0.914 1.293 -2.237", "W -0.914 -1.293 -2.237", "W -0.914 2.585 0.000", "W 2.742 0.000 0.000", "W 0.914 -2.585 0.000", "W -2.742 0.000 0.000", "W -0.914 -1.293 2.241", "W 0.914 1.293 2.241", "W -1.830 1.294 -2.239", "W 1.830 -1.294 -2.239", "W -1.830 -2.588 0.000", "W 1.830 2.588 0.000", "W -1.830 1.294 2.243", "W 1.830 -1.294 2.243", "W -3.658 -1.293 -2.238", "W 0.000 -3.880 -2.238", "W 0.000 3.880 -2.238", "W 3.658 1.294 -2.238", "W 0.000 0.000 4.481", "W 0.000 0.000 -4.481", "W 3.658 1.294 2.242", "W 0.000 3.880 2.242", "W 0.000 -3.880 2.242", "W -3.658 -1.294 2.242", "W -3.659 2.587 0.000"]}, "run_times": ["r²SCAN relaxation of the perfect crystal, in the DFT code (1 atoms): 11 s on 8 vCPUs (AMD EPYC).", "r²SCAN single points of the perfect crystal, in the DFT code (10 atoms): 65 s on 8 vCPUs (AMD EPYC).", "r²SCAN relaxations and single points along a slip, in the DFT code (10 atoms): 634 s on 16 vCPUs (AMD EPYC).", "a search of a guest's sites and forms on the learned potential PET-MAD (120 atoms): 36 s on 16 vCPUs (AMD EPYC).", "r²SCAN runs of the wide cell without a guest, in the DFT code, 2 runs (120 atoms): 578 to 864 s each on 16 vCPUs (AMD EPYC, AMD EPYC 9755).", "r²SCAN relaxation and single point of a guest at one site, in the DFT code, 5 runs (120 atoms): 2,086 to 3,092 s each on 16 vCPUs (Intel Xeon 6975P-C, Intel Xeon Platinum 8488C).", "PBEsol search for the perfect crystal's volume, in the DFT code (1 atoms): 5 s on 8 vCPUs (AMD EPYC).", "PBEsol single points on r²SCAN's structures, in the DFT code, 3 runs (120 atoms): 808 to 1,149 s each on 16 vCPUs (Intel Xeon, Intel Xeon 6975P-C).", "RPBE search for the perfect crystal's volume, in the DFT code (1 atoms): 5 s on 8 vCPUs (AMD EPYC).", "RPBE single points on r²SCAN's structures, in the DFT code, 3 runs (120 atoms): 687 to 1,107 s each on 16 vCPUs (AMD EPYC, Intel Xeon, Intel Xeon 6975P-C)."]}